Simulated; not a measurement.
{"formula": "Bi3AlMo2O12", "space_group": "C2/c", "property": "orbital make-up of the electronic states", "method": {"name": "r²SCAN, with Löwdin's projections of the states", "program": "our DFT code", "known_error": "In our tests on 61 crystals, our DFT code and VASP agreed within 0.05 eV on a centre and 1 point on a share nine times in ten, but another choice of orbitals often changes a share by 10 to 60% of itself, and typically moves a centre by 0.1 eV, or by 0.3 for an early metal's d and 0.7 for a metal's p."}, "notes": ["Our DFT code projects the states on free atoms' orbitals, made orthogonal by Löwdin's method, and our own script averages over energy, so counts and shares are approximate.", "A shell's centre is the mean energy of the middle 80% of its filled states, over all its element's atoms, and its marks are the means around their 10% and 90% points. Its count includes its share of the bonds, so a formally empty shell has one too.", "What a shell has below the lowest energy that is counted, as in the 2s bands of N, O and F, is left out, so its count can be short.", "Energies are from the valence-band top, and states are counted down to −12 eV, or −17 for Bi 6s. A shell may have gaps between its marks, so its centre is a mean and needn't be a level. Weight in a distant band can pull a mark far out, and the centre too.", "The shares of the highest filled and the lowest empty state are means over any states that are degenerate with them. Those within 0.3 eV can differ, since a flatter band nearby can outweigh that state.", "The rest of the states lies in shells that aren't named, such as most elements' outer s, or in no orbital, as between the atoms. Most metals' empty p shells aren't projected on, so their neighbours' counts and shares take in part of that weight.", "These states are calculated without spin–orbit coupling, which would split Bi 6p.", "The remaining notes are on the crystal's structure and ground state.", "With spin–orbit coupling a gap in r²SCAN is usually too narrow, so it needn't be nearer the real one than the gap without."], "caution": "The crystal's structure or ground state is in some doubt; see the notes after the results.", "structure": {"cell": {"a": 16.849, "b": 11.672, "c": 5.211, "beta": 107.73}, "sites": [["Bi", "4e", 0, 0.1527, 0.25], ["Bi", "8f", 0.1467, 0.3887, 0.3993], ["Al", "4e", 0, 0.6252, 0.25], ["Mo", "8f", 0.1702, 0.1278, 0.9278], ["O", "8f", 0.0461, 0.2965, 0.535], ["O", "8f", 0.0833, 0.4524, 0.9801], ["O", "8f", 0.0926, 0.0471, 0.6964], ["O", "8f", 0.1169, 0.2072, 0.1269], ["O", "8f", 0.2173, 0.2132, 0.7387], ["O", "8f", 0.2493, 0.0413, 0.1463]], "relaxed_in": "r²SCAN", "starting_structure": "a guess, made by putting other elements into another crystal's structure, and relaxing or resizing it with learned potentials"}, "values": {"filled_shells": {"Bi 6s": {"electrons_per_atom": 1.8, "centre_eV": -7.85, "lower_mark_eV": -9.6, "upper_mark_eV": -0.7}, "Bi 6p": {"electrons_per_atom": 1.2, "centre_eV": -3.83, "lower_mark_eV": -5.5, "upper_mark_eV": -1.5}, "Al 3p": {"electrons_per_atom": 0.7, "centre_eV": -3.42, "lower_mark_eV": -5.6, "upper_mark_eV": -1.5}, "Mo 4d": {"electrons_per_atom": 3.4, "centre_eV": -4.41, "lower_mark_eV": -5.5, "upper_mark_eV": -2.8}, "O 2p": {"electrons_per_atom": 4.9, "centre_eV": -2.68, "lower_mark_eV": -5.1, "upper_mark_eV": -0.8}}, "shares_within_0.3_eV_of_the_valence_band_top_percent": {"O 2p": 76, "Bi 6s": 16, "Bi 6p": 4, "Mo 4d": 1, "the rest": 2}, "shares_within_0.3_eV_of_the_conduction_band_bottom_percent": {"Mo 4d": 52, "O 2p": 27, "Bi 6p": 16, "the rest": 6}, "shares_of_the_highest_filled_state_percent": {"O 2p": 76, "Bi 6s": 17, "Bi 6p": 4, "the rest": 2}, "shares_of_the_lowest_empty_state_percent": {"Mo 4d": 52, "O 2p": 24, "Bi 6p": 18, "the rest": 6}}, "ground_state": {"method": "r²SCAN", "program": "our DFT code", "energy_above_hull_meV_per_atom": 1, "magnetic_order": "none"}, "notes_on_the_results": {"notes": ["The remaining notes are on the crystal's structure and ground state.", "The ground state's band edges weren't searched for again with spin–orbit coupling, so its gap with that may be too wide.", "Without spin–orbit coupling, a wide gap in r²SCAN of an oxide of Bi is typically within about 10% of the measured edge of absorption."]}, "run_times": {"this_property": ["Our DFT code, r²SCAN single point with density of states (36 atoms, 45 k-points, 396-point k-mesh for the density of states): 76 s on 16 vCPUs (AMD EPYC)."]}}